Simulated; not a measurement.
{"series": "The 180° wall on (100), with the tetragonal pattern kept and the polar layers in register, moving so that each oxygen stays within its own tetrahedron of cations, with Y in place of a cation, with a charge of −1, at (0, 0, 0) of the non-polar parent's cell, in a supercell of 192 sites", "what_changes": "the crystal", "about": "These values are gathered from the members' own records, and the series may have further members that aren't given here. A pair of members is compared in the methods that have both. The methods disagree on it if two put it in opposite orders, each by more than any stated margin, and it's otherwise too close to tell if one is within that margin. Signs are counted likewise. A percentage is null where the mean size is within the margin. Agreement between methods doesn't show that they're right.", "quantities": [{"quantity": "the defect's binding energy to the wall, in eV", "methods_and_checks": ["Plane-wave PAW DFT at 0 K in the DFT code. The structures are r²SCAN+rVV10's, and the other methods are single points on those, scaled to their own lattices. No measured binding energy was found. In cells of 1.5 to 2.25 times the area, those of 54 cases in wurtzites changed on average by 7% of their mean size (one more took another form), three in PbTiO₃ by 27% and nine in HfO₂ by 23%."], "members": [{"member": "HfO₂", "note": "A free wall's step shifts one domain by 0.7 Å against the other. The fixed cell hinders that, which favours places midway through a step. The clean barrier in this cell is 12% below that of the same wall in its narrowest cell, for equal areas.", "r²SCAN+rVV10": 0.078, "r²SCAN": 0.079, "PBEsol": 0.068, "LDA": 0.068, "HSE06": 0.073}, {"member": "Hf₀.₅Zr₀.₅O₂ (ordered, in planes that alternate along c)", "note": "By symmetry the defect's site is alike in both domains, so the 0.03 eV between them comes from the cell's size, the walls' potential or a missed form. A free wall's step shifts one domain by 0.6 Å against the other. The fixed cell hinders that, which favours places midway through a step. The clean barrier in this cell is 11% below that of the same wall in its narrowest cell, for equal areas.", "r²SCAN+rVV10": -0.04, "r²SCAN": -0.039, "PBEsol": -0.031, "LDA": -0.035, "HSE06": -0.026}, {"member": "ZrO₂", "note": "A free wall's step shifts one domain by 0.6 Å against the other. The fixed cell hinders that, which favours places midway through a step. The clean barrier in this cell is 16% below that of the same wall in its narrowest cell, for equal areas.", "r²SCAN+rVV10": 0.062, "r²SCAN": 0.063, "PBEsol": 0.055, "LDA": 0.052, "HSE06": 0.063}], "agreement": {"margin": 0.02, "all methods": {"on_each_member's_sign": {"agree": 3, "disagree": 0}, "on_each_pair's_order": {"agree": 2, "disagree": 0, "too_close_to_tell": 1}}, "r²SCAN against r²SCAN+rVV10": {"on_each_member's_sign": {"agree": 3, "disagree": 0}, "on_each_pair's_order": {"agree": 2, "disagree": 0, "too_close_to_tell": 1}, "mean_difference": 0.001, "mean_absolute_difference_as_percent_of_the_mean_size": 1.7, "mean_absolute_difference_in_changes_between_members_as_percent_of_their_mean_size": 0.0}, "PBEsol against r²SCAN+rVV10": {"on_each_member's_sign": {"agree": 3, "disagree": 0}, "on_each_pair's_order": {"agree": 2, "disagree": 0, "too_close_to_tell": 1}, "mean_difference": -0.00267, "mean_absolute_difference_as_percent_of_the_mean_size": 14.4, "mean_absolute_difference_in_changes_between_members_as_percent_of_their_mean_size": 16.1}, "LDA against r²SCAN+rVV10": {"on_each_member's_sign": {"agree": 3, "disagree": 0}, "on_each_pair's_order": {"agree": 2, "disagree": 0, "too_close_to_tell": 1}, "mean_difference": -0.005, "mean_absolute_difference_as_percent_of_the_mean_size": 13.9, "mean_absolute_difference_in_changes_between_members_as_percent_of_their_mean_size": 12.7}, "HSE06 against r²SCAN+rVV10": {"on_each_member's_sign": {"agree": 3, "disagree": 0}, "on_each_pair's_order": {"agree": 2, "disagree": 0, "too_close_to_tell": 1}, "mean_difference": 0.00333, "mean_absolute_difference_as_percent_of_the_mean_size": 11.1, "mean_absolute_difference_in_changes_between_members_as_percent_of_their_mean_size": 16.1}}}, {"quantity": "the barrier of the step through the defect, as the mean of its two directions, less the clean wall's, in eV", "methods_and_checks": ["Plane-wave PAW DFT at 0 K in the DFT code. The structures are r²SCAN+rVV10's, and the other methods are single points on those, scaled to their own lattices. These barriers are for a periodic cell, and none has been checked against a measurement. In AlN eight defects' effects on one changed by 100% of their mean size, on average, in a cell of twice the area."], "members": [{"member": "HfO₂", "note": "A free wall's step shifts one domain by 0.7 Å against the other. The fixed cell hinders that, which favours places midway through a step. The clean barrier in this cell is 12% below that of the same wall in its narrowest cell, for equal areas.", "r²SCAN+rVV10": -0.254, "r²SCAN": -0.273, "PBEsol": -0.247, "LDA": -0.233, "HSE06": -0.269}, {"member": "Hf₀.₅Zr₀.₅O₂ (ordered, in planes that alternate along c)", "note": "By symmetry the defect's site is alike in both domains, so the 0.03 eV between them comes from the cell's size, the walls' potential or a missed form. A free wall's step shifts one domain by 0.6 Å against the other. The fixed cell hinders that, which favours places midway through a step. The clean barrier in this cell is 11% below that of the same wall in its narrowest cell, for equal areas.", "r²SCAN+rVV10": -0.221, "r²SCAN": -0.238, "PBEsol": -0.217, "LDA": -0.205, "HSE06": -0.236}, {"member": "ZrO₂", "note": "A free wall's step shifts one domain by 0.6 Å against the other. The fixed cell hinders that, which favours places midway through a step. The clean barrier in this cell is 16% below that of the same wall in its narrowest cell, for equal areas.", "r²SCAN+rVV10": -0.147, "r²SCAN": -0.165, "PBEsol": -0.159, "LDA": -0.135, "HSE06": -0.183}], "agreement": {"margin": 0.02, "all methods": {"on_each_member's_sign": {"agree": 3, "disagree": 0}, "on_each_pair's_order": {"agree": 3, "disagree": 0}}, "r²SCAN against r²SCAN+rVV10": {"on_each_member's_sign": {"agree": 3, "disagree": 0}, "on_each_pair's_order": {"agree": 3, "disagree": 0}, "mean_difference": -0.018, "mean_absolute_difference_as_percent_of_the_mean_size": 8.7, "mean_absolute_difference_in_changes_between_members_as_percent_of_their_mean_size": 1.9}, "PBEsol against r²SCAN+rVV10": {"on_each_member's_sign": {"agree": 3, "disagree": 0}, "on_each_pair's_order": {"agree": 3, "disagree": 0}, "mean_difference": -0.000333, "mean_absolute_difference_as_percent_of_the_mean_size": 3.7, "mean_absolute_difference_in_changes_between_members_as_percent_of_their_mean_size": 17.8}, "LDA against r²SCAN+rVV10": {"on_each_member's_sign": {"agree": 3, "disagree": 0}, "on_each_pair's_order": {"agree": 3, "disagree": 0}, "mean_difference": 0.0163, "mean_absolute_difference_as_percent_of_the_mean_size": 7.9, "mean_absolute_difference_in_changes_between_members_as_percent_of_their_mean_size": 8.4}, "HSE06 against r²SCAN+rVV10": {"on_each_member's_sign": {"agree": 3, "disagree": 0}, "on_each_pair's_order": {"agree": 3, "disagree": 0}, "mean_difference": -0.022, "mean_absolute_difference_as_percent_of_the_mean_size": 10.6, "mean_absolute_difference_in_changes_between_members_as_percent_of_their_mean_size": 19.6}}}, {"quantity": "the highest climb to pass the defect, in the harder direction, less the clean wall's barrier, in eV", "methods_and_checks": ["Plane-wave PAW DFT at 0 K in the DFT code. The structures are r²SCAN+rVV10's, and the other methods are single points on those, scaled to their own lattices. These barriers are for a periodic cell, and none has been checked against a measurement. In AlN eight defects' effects on one changed by 100% of their mean size, on average, in a cell of twice the area."], "members": [{"member": "HfO₂", "note": "A free wall's step shifts one domain by 0.7 Å against the other. The fixed cell hinders that, which favours places midway through a step. The clean barrier in this cell is 12% below that of the same wall in its narrowest cell, for equal areas.", "r²SCAN+rVV10": 0.082, "r²SCAN": 0.084, "PBEsol": 0.072, "LDA": 0.071, "HSE06": 0.076}, {"member": "Hf₀.₅Zr₀.₅O₂ (ordered, in planes that alternate along c)", "note": "By symmetry the defect's site is alike in both domains, so the 0.03 eV between them comes from the cell's size, the walls' potential or a missed form. A free wall's step shifts one domain by 0.6 Å against the other. The fixed cell hinders that, which favours places midway through a step. The clean barrier in this cell is 11% below that of the same wall in its narrowest cell, for equal areas.", "r²SCAN+rVV10": 0.095, "r²SCAN": 0.094, "PBEsol": 0.081, "LDA": 0.083, "HSE06": 0.074}, {"member": "ZrO₂", "note": "A free wall's step shifts one domain by 0.6 Å against the other. The fixed cell hinders that, which favours places midway through a step. The clean barrier in this cell is 16% below that of the same wall in its narrowest cell, for equal areas.", "r²SCAN+rVV10": 0.066, "r²SCAN": 0.068, "PBEsol": 0.059, "LDA": 0.055, "HSE06": 0.066}], "agreement": {"margin": 0.02, "all methods": {"on_each_member's_sign": {"agree": 3, "disagree": 0}, "on_each_pair's_order": {"agree": 0, "disagree": 0, "too_close_to_tell": 3}}, "r²SCAN against r²SCAN+rVV10": {"on_each_member's_sign": {"agree": 3, "disagree": 0}, "on_each_pair's_order": {"agree": 1, "disagree": 0, "too_close_to_tell": 2}, "mean_difference": 0.001, "mean_absolute_difference_as_percent_of_the_mean_size": 2.1, "mean_absolute_difference_in_changes_between_members_as_percent_of_their_mean_size": null}, "PBEsol against r²SCAN+rVV10": {"on_each_member's_sign": {"agree": 3, "disagree": 0}, "on_each_pair's_order": {"agree": 1, "disagree": 0, "too_close_to_tell": 2}, "mean_difference": -0.0103, "mean_absolute_difference_as_percent_of_the_mean_size": 12.8, "mean_absolute_difference_in_changes_between_members_as_percent_of_their_mean_size": null}, "LDA against r²SCAN+rVV10": {"on_each_member's_sign": {"agree": 3, "disagree": 0}, "on_each_pair's_order": {"agree": 1, "disagree": 0, "too_close_to_tell": 2}, "mean_difference": -0.0113, "mean_absolute_difference_as_percent_of_the_mean_size": 14.0, "mean_absolute_difference_in_changes_between_members_as_percent_of_their_mean_size": null}, "HSE06 against r²SCAN+rVV10": {"on_each_member's_sign": {"agree": 3, "disagree": 0}, "on_each_pair's_order": {"agree": 0, "disagree": 0, "too_close_to_tell": 3}, "mean_difference": -0.009, "mean_absolute_difference_as_percent_of_the_mean_size": 11.1, "mean_absolute_difference_in_changes_between_members_as_percent_of_their_mean_size": null}}}]}